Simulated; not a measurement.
{"subject": "Segregation of Y to the Σ3 (112)[1-10] symmetric tilt boundary of Mo (bcc)", "series": ["Guests at the Σ3 (112)[1-10] symmetric tilt boundary of Mo (bcc), in which the guest changes", "Y at the grain boundaries of Mo (bcc), in which the boundary changes", "Y at the Σ3 (112)[1-10] symmetric tilt boundary of bcc metals, in which the host changes"], "method": "Plane-wave PAW r²SCAN, at a cutoff of 450 eV, with no spin–orbit coupling, zero-point energy or entropy. The periodic cell has 120 sites and one guest for every 0.73 nm² of the boundary, 8.9 Å from its images. Its size is fixed, and its second boundary, whose atoms are held, is 12.9 Å away. The learned potential PET-MAD proposed forms at the boundary from 18 starts. r²SCAN relaxed 3 of those forms, mostly the likeliest to be lowest. The perfect crystal, in a cell of 128 sites, was searched likewise. The starts had the guest both on sites and in holes, and an atom that it replaces goes to the perfect crystal. A guest beside a vacancy wasn't tried, and a large one may lie lower there. Relaxations ran to 0.015 eV/Å, looser than the program's default, on 6 k-points with a Gaussian smearing of 0.25 eV. Each energy is a single point on 30 k-points, at a smearing of 0.15 eV, with a search for lower electronic states, extrapolated to no smearing. In those the program solves a few k-points and interpolates to the rest, which isn't its default, and the search's trials take a coarser mesh. The other cells' meshes are about as dense. The other methods are such single points on r²SCAN's lowest structures, scaled to their own volume of Mo: PBEsol (300 eV, lengths × 0.9932) and RPBE (300 eV, lengths × 1.008). Neighbours are an element's atoms up to 1.25 times as far as its nearest. A segregation energy is a form's energy less that of the guest's lowest form in the perfect crystal, so a negative one means that the boundary binds it. Whether the guest would dissolve or precipitate isn't tested.", "known_errors": "In our tests on 14 cases in metals, twice the area moved the lowest segregation energy by 0.04 eV on average (6% of the mean size, and at most 0.20 eV), and the change in the work of separation by 0.05 eV on average (5% of the mean size, and at most 0.39 eV). Harder searches on other potentials found a form over 0.05 eV lower, in the bulk or at the boundary, in none of 40 random cases, and on the faces in 1 of 40.", "lab_check": "This sort missed its lab check, of segregation energies in metals. Differences between guests' enthalpies in one metal were off by 0.43 eV, or 139% of their measured size. The median of three of our higher-energy boundaries stood for a polycrystal. Ours is the lowest site's energy at 0 K, while a measurement is made hot, and averages over many sites.", "clean_boundary": {"method": "r²SCAN", "crystal": "bcc", "sigma": 3, "disorientation_deg": 60.0, "energy_J_m2": 0.627, "excess_volume_A": 0.07, "work_of_separation_J_m2": 5.64, "roomiest_hole_radius_A": 1.95, "roomiest_hole_radius_in_the_bulk_A": 1.76, "repeat_in_coincidence_cells": 1, "found_by": "A search of 3,682 trials on interatomic potentials, ranked by the learned PET-MAD, varied the grains' slide, the boundary's number of atoms and its repeat, at the crystal's composition. r²SCAN relaxed the lowest candidates, and this is the lowest of those that ended soundly, or the simplest that ties with it."}, "in_the_perfect_crystal": [{"form": "in place of Mo", "r²SCAN": {"site_without_the_guest": {"neighbours": "14 Mo at a mean 2.91 Å", "Voronoi_volume_A3": 15.6}, "guest_to_neighbours_A": {"Mo": [2.81, 2.81, 2.81, 2.81, 2.81, 2.81, 2.81, 2.81, 3.18, 3.18, 3.18, 3.18, 3.18, 3.18]}, "guest_Voronoi_volume_A3": 16.9, "largest_move_of_the_host_A": 0.08, "guest_Bader_charge_e": 1.23}}], "at_the_boundary": [{"form": "in place of Mo, on the plane (the roomiest site)", "such_places_per_nm2": 8.22, "r²SCAN": {"site_without_the_guest": {"neighbours": "14 Mo at a mean 2.94 Å", "Voronoi_volume_A3": 16.2}, "guest_to_neighbours_A": {"Mo": [2.84, 2.84, 2.84, 2.86, 2.87, 2.87, 2.87, 2.87, 3.19, 3.19, 3.19, 3.19, 3.24, 3.24]}, "guest_Voronoi_volume_A3": 17.6, "largest_move_of_the_host_A": 0.14, "guest_Bader_charge_e": 1.28, "segregation_energy_eV": -0.21}}, {"form": "in place of Mo, 1.4 Å from the plane", "such_places_per_nm2": 16.45, "r²SCAN": {"site_without_the_guest": {"neighbours": "13 Mo at a mean 2.89 Å", "Voronoi_volume_A3": 15.9}, "guest_to_neighbours_A": {"Mo": [2.76, 2.81, 2.82, 2.82, 2.88, 2.89, 2.89, 2.89, 3.14, 3.14, 3.19, 3.24, 3.24]}, "guest_Voronoi_volume_A3": 17.6, "largest_move_of_the_host_A": 0.16, "guest_Bader_charge_e": 1.25, "segregation_energy_eV": -0.2}}, {"form": "in place of Mo, 2.6 Å from the plane (the tightest site)", "such_places_per_nm2": 16.45, "r²SCAN": {"site_without_the_guest": {"neighbours": "14 Mo at a mean 2.91 Å", "Voronoi_volume_A3": 15.6}, "guest_to_neighbours_A": {"Mo": [2.79, 2.8, 2.8, 2.81, 2.83, 2.83, 2.84, 2.85, 3.18, 3.18, 3.18, 3.18, 3.2, 3.21]}, "guest_Voronoi_volume_A3": 17.0, "largest_move_of_the_host_A": 0.12, "guest_Bader_charge_e": 1.24, "segregation_energy_eV": 0.11}}], "lowest_form": {"segregation_energy_eV": {"r²SCAN": -0.21, "PBEsol": -0.15, "RPBE": -0.19}, "agreement": "The methods agree on the sign. In r²SCAN, PBEsol and RPBE the boundary binds the guest. They span 0.06 eV, or 29% of the largest."}, "cohesion": {"method": "The cell is parted at the weakest cut that was found for the clean boundary (others may be as weak) by 13 Å of vacuum, with a dipole correction, and relaxed. The change in the work of separation is the guest's energy on the faces less that in its lowest form at the boundary (Rice and Wang's measure), so a positive one strengthens it and a negative one embrittles it. This is ideal brittle parting, with no plasticity, and it matters only as far as the guest gathers there. r²SCAN relaxed 2 of the potential's forms on the faces.", "lab_check": "This sort passed its lab check, of the sign of a guest's effect on cohesion in metals. Most of those measurements are loose, and the size of the change is unchecked.", "with_the_guest_in_its_lowest_form_on_or_just_under_either_face": {"form": "in place of Mo, 0.6 Å beyond the outermost plane of a face", "r²SCAN": {"site_without_the_guest": {"neighbours": "8 Mo at a mean 2.80 Å"}, "guest_off_that_site_A": 0.63, "guest_to_neighbours_A": {"Mo": [2.92, 2.99, 3.05, 3.05, 3.11, 3.28, 3.28, 3.51]}, "largest_move_of_the_host_A": 0.16, "guest_Bader_charge_e": 1.31, "change_in_work_function_eV": -0.56, "segregation_energy_eV": -3.01}, "change_in_work_of_separation_eV_per_guest": {"r²SCAN": -2.8, "PBEsol": -2.76, "RPBE": -2.56}, "at_this_coverage": {"r²SCAN": {"J_m2": -0.61, "percent_of_the_clean_work": -10.9}}, "agreement": "The methods agree on the sign. In r²SCAN, PBEsol and RPBE it lowers the work of separation of the boundary. They span 0.24 eV, or 9% of the largest."}, "with_the_guest_left_where_that_cut_finds_it": "the same form"}, "structure": {"about": "The lowest form at the boundary, relaxed in r²SCAN, in Å, from the guest outwards. The boundary is normal to z.", "cell": [[8.912, 0.0, 0.0], [4.456, 8.186, 0.0], [0.0, 0.0, 25.87]], "atoms": "Y 0.00 0.00 0.00; Mo 0.00 -2.84 0.00; Mo 0.00 -0.90 -2.69; Mo 0.00 -0.90 2.69; Mo 2.29 0.98 1.41; Mo -2.29 0.98 1.41; Mo 2.29 0.99 -1.41; Mo -2.29 0.99 -1.41; Mo 0.00 2.87 0.00; Mo -2.24 -1.80 -1.38; Mo 2.24 -1.80 -1.38; Mo 2.24 -1.81 1.38; Mo -2.24 -1.81 1.38; Mo 0.00 1.86 2.66; Mo 0.00 1.86 -2.66; Mo 4.45 0.01 0.00; Mo 0.00 -3.62 -2.63; Mo 0.00 -3.63 2.63; Mo 2.22 3.68 1.37; Mo -2.22 3.68 1.37; Mo -2.22 3.68 -1.38; Mo 2.22 3.68 -1.38; Mo -2.23 0.05 -3.92; Mo -2.23 0.05 3.92; Mo 2.24 0.05 -3.92; Mo 2.24 0.05 3.92; Mo -4.46 -2.69 0.00; Mo 4.45 2.76 0.00; Mo -2.23 -2.69 -3.92; Mo -4.45 -0.90 -2.63; Mo -4.45 -0.90 2.63; Mo -2.23 -2.69 3.92; Mo 2.24 -2.69 -3.92; Mo 2.24 -2.69 3.92; Mo 0.01 0.96 5.21; Mo 0.01 0.96 -5.21; Mo -2.22 2.78 3.94; Mo -2.22 2.78 -3.94; Mo 2.22 2.78 3.94; Mo 2.22 2.79 -3.94; Mo 0.01 -1.77 -5.19; Mo 0.01 -1.77 5.18; Mo 4.46 1.84 2.62; Mo 4.46 1.84 -2.62; Mo -4.45 -3.61 -2.64; Mo -4.45 -3.61 2.65; Mo 0.01 3.68 5.20; Mo 0.01 3.68 -5.20; Mo -2.22 -0.87 -6.48; Mo -2.22 -0.87 6.48; Mo 2.23 -0.87 -6.48; Mo 2.23 -0.87 6.48; Mo 4.46 0.95 5.19; Mo 4.46 0.95 -5.20; Mo -4.45 -1.78 -5.20; Mo -4.45 -1.78 5.20; Mo -2.22 1.86 6.49; Mo -2.22 1.86 -6.49; Mo 2.23 1.86 6.49; Mo 2.23 1.86 -6.49; Mo -2.22 -3.59 -6.49; Mo -2.22 -3.59 6.49; Mo 2.23 -3.59 -6.49; Mo 2.23 -3.59 6.49; Mo 4.46 3.67 5.19; Mo 4.46 3.68 -5.19; Mo 0.01 0.03 7.77; Mo 0.01 0.04 -7.77; Mo 0.01 -2.69 -7.77; Mo 0.01 -2.70 7.77; Mo 0.01 2.77 7.77; Mo 0.01 2.77 -7.77; Mo 4.46 0.04 -7.77; Mo 4.46 0.04 7.77; Mo -4.45 -2.69 -7.77; Mo -4.45 -2.69 7.77; Mo -2.22 0.94 9.05; Mo -2.22 0.94 -9.05; Mo 2.24 0.94 9.05; Mo 2.24 0.94 -9.05; Mo 4.46 2.77 7.77; Mo 4.46 2.77 -7.77; Mo -2.22 -1.78 9.05; Mo -2.22 -1.78 -9.05; Mo 2.24 -1.78 9.05; Mo 2.24 -1.78 -9.05; Mo -2.22 3.67 9.05; Mo -2.22 3.67 -9.05; Mo 2.24 3.67 9.05; Mo 2.24 3.67 -9.05; Mo 0.01 -0.86 10.33; Mo 0.01 -0.86 -10.33; Mo 0.01 1.87 10.33; Mo 0.01 1.87 -10.33; Mo 0.01 -3.59 10.33; Mo 0.01 -3.59 -10.33; Mo -4.45 -0.86 10.33; Mo -4.45 -0.86 -10.33; Mo 4.47 1.87 10.33; Mo 4.46 1.87 -10.33; Mo -2.22 0.04 11.58; Mo -2.22 0.04 -11.58; Mo 2.24 0.04 11.58; Mo 2.24 0.04 -11.58; Mo -4.45 -3.59 10.33; Mo -4.45 -3.59 -10.33; Mo -2.22 -2.69 11.58; Mo -2.22 -2.69 -11.58; Mo 2.24 -2.69 11.58; Mo 2.24 -2.69 -11.58; Mo -2.22 2.77 11.58; Mo -2.22 2.77 -11.58; Mo 2.24 2.77 11.58; Mo 2.24 2.77 -11.58; Mo 0.01 0.97 12.93; Mo 0.01 -1.76 12.93; Mo 0.01 3.70 12.93; Mo 4.47 0.97 12.93; Mo -4.45 -1.76 12.93; Mo 4.47 3.70 12.93"}, "run_times": ["relaxations with the learned potential PET-MAD, which propose the guest's sites, 3 runs (120 to 128 atoms): 59 to 130 s each on 16 vCPUs (AMD EPYC, Intel Xeon).", "r²SCAN relaxation, 9 runs (120 to 129 atoms): 177 to 1,959 s each on 8 vCPUs (AMD EPYC, AMD EPYC 9755, Intel Xeon).", "r²SCAN single point, with a search for lower electronic states, in the DFT code, 6 runs (120 to 128 atoms): 340 to 1,080 s each on 16 vCPUs (AMD EPYC, AMD EPYC 9755, Intel Xeon).", "PBEsol stresses of the perfect crystal, for its lattice, in the DFT code (1 atoms): 5 s on 16 vCPUs (AMD EPYC).", "PBEsol single point, with a search for lower electronic states, in the DFT code, 4 runs (120 to 128 atoms): 144 to 803 s each on 16 vCPUs (AMD EPYC, Intel Xeon).", "RPBE stresses of the perfect crystal, for its lattice, in the DFT code (1 atoms): 4 s on 16 vCPUs (AMD EPYC).", "RPBE single point, with a search for lower electronic states, in the DFT code, 4 runs (120 to 128 atoms): 100 to 876 s each on 16 vCPUs (AMD EPYC, Intel Xeon).", "r²SCAN relaxation, in which at least one calculation stopped for want of memory, 4 runs: 344 to 1,421 s each on 8 vCPUs (AMD EPYC, Intel Xeon).", "r²SCAN relaxation, 3 runs (120 to 121 atoms): 177 to 603 s each on 16 vCPUs (AMD EPYC, Intel Xeon).", "r²SCAN relaxation (120 atoms): 21 s on one H100.", "r²SCAN single point, with a search for lower electronic states, in the DFT code (120 atoms): 69 s on one H200.", "r²SCAN single point, with a search for lower electronic states, in the DFT code (120 atoms): 93 s on one H100.", "PBEsol single point, with a search for lower electronic states, in the DFT code (120 atoms): 32 s on one H100.", "PBEsol single point, with a search for lower electronic states, in the DFT code (120 atoms): 33 s on one H200.", "RPBE single point, with a search for lower electronic states, in the DFT code (120 atoms): 30 s on one H100.", "RPBE single point, with a search for lower electronic states, in the DFT code (120 atoms): 29 s on one H200."]}